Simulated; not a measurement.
{"series": "Wet etching by HF₂⁻, with 3 further water molecules: SiF₃ bound to another Si through O", "what_changes": "the group that leaves", "about": "These values are gathered from the members' own records, and the series may have further members that aren't given here. A pair of members is compared in the methods that have both. The methods disagree on it if two put it in opposite orders, each by more than any stated margin, and it's otherwise too close to tell if one is within that margin. Signs are counted likewise. A percentage is null where the mean size is within the margin. Agreement between methods doesn't show that they're right.", "quantities": [{"quantity": "the free-energy barrier at 25 °C, in kJ/mol, as the largest rise from the separate reactants, their complex or an intermediate", "methods_and_checks": ["Each cluster is a free molecule, whose name gives the bond that breaks after a dash, or as atoms 1 and 2 of its SMILES, and one step's rate isn't a film's etch rate. The functionals' values are def2-TZVPD single points by PySCF 2.15.1, in SMD water unless another continuum is named, on B3LYP-D4's structures, which a learned potential proposed, and with B3LYP-D4's vibrations. Any CCSD(T) is Psi4 1.11's DLPNO, with MP2's correction to the basis limit and ωB97M-V's solvation. The separate reactants are the cluster alone, and the etchant with its waters, each at 1 mol/L but for water, which is pure. Every method's barrier is along the path whose top is the lowest found by ωB97M-V, though it may start from a minimum beside that path, and every method's highest free energy is on that same path, which needn't be the lowest by the other methods. These calculations missed their check against measurements. ωB97M-V's barriers are 13 kJ/mol (17%) off on average for molecules in water, and order 49 of 53 clearly different pairs rightly, but its differences are about as far off as the measured ones are large. Against films' etch rates it's 27 kJ/mol (30%) off for Si, Ge and their compounds, and 44 (54%) too low for metals' oxides. It orders only 24 of 35 clear pairs of films rightly, and wrongly makes nitride faster than silica in dilute HF, and Ge slower than Si in H₂O₂."], "members": [{"member": "SiF₃–OSiH₃", "note": "Associative.", "ωB97M-V": 26.1, "PBE0-D3(BJ)": 32.0, "r²SCAN-D4": 26.3, "LC-ωPBE-D3(BJ)": 34.6, "CCSD(T)": 36.5, "ωB97M-V in C-PCM": 29.4}, {"member": "SiF₃–OSi(CH₃)₃", "note": "Associative. Its record lists a doubt.", "ωB97M-V": 39.9, "PBE0-D3(BJ)": 40.6, "r²SCAN-D4": 34.2, "LC-ωPBE-D3(BJ)": 44.5, "ωB97M-V in C-PCM": 46.1}, {"member": "SiF₃–OSi(NH₂)₃", "note": "Associative.", "ωB97M-V": 58.2, "PBE0-D3(BJ)": 52.6, "r²SCAN-D4": 55.8, "LC-ωPBE-D3(BJ)": 63.4, "ωB97M-V in C-PCM": 61.1}, {"member": "SiF₃–OSi(OH)₃", "note": "Associative. Its record lists a doubt.", "ωB97M-V": 23.6, "PBE0-D3(BJ)": 33.5, "r²SCAN-D4": 28.2, "LC-ωPBE-D3(BJ)": 30.2, "CCSD(T)": 27.4, "ωB97M-V in C-PCM": 24.0}, {"member": "SiF₃–OSi(OSiH₃)₃", "note": "Associative. Its record lists a doubt.", "ωB97M-V": 33.9, "PBE0-D3(BJ)": 39.5, "r²SCAN-D4": 27.2, "LC-ωPBE-D3(BJ)": 40.4, "ωB97M-V in C-PCM": 36.3}, {"member": "SiF₃–OSi(OH)₂F", "note": "Associative.", "ωB97M-V": 20.5, "PBE0-D3(BJ)": 29.3, "r²SCAN-D4": 22.7, "LC-ωPBE-D3(BJ)": 25.7, "ωB97M-V in C-PCM": 24.8}, {"member": "SiF₃–OSi(OH)F₂", "note": "Associative.", "ωB97M-V": 25.6, "PBE0-D3(BJ)": 30.1, "r²SCAN-D4": 25.9, "LC-ωPBE-D3(BJ)": 30.5, "ωB97M-V in C-PCM": 28.2}, {"member": "SiF₃–OSiF₃", "note": "Associative. Its record lists a doubt.", "ωB97M-V": 30.9, "PBE0-D3(BJ)": 36.7, "r²SCAN-D4": 23.9, "LC-ωPBE-D3(BJ)": 39.4, "ωB97M-V in C-PCM": 34.4}], "agreement": {"margin": 4.0, "all methods": {"on_each_member's_sign": {"agree": 8, "disagree": 0}, "on_each_pair's_order": {"agree": 12, "disagree": 1, "too_close_to_tell": 15}}, "PBE0-D3(BJ) against ωB97M-V": {"on_each_member's_sign": {"agree": 8, "disagree": 0}, "on_each_pair's_order": {"agree": 18, "disagree": 0, "too_close_to_tell": 10}, "mean_difference": 4.45, "mean_absolute_difference_as_percent_of_the_mean_size": 18.1, "mean_absolute_difference_in_changes_between_members_as_percent_of_their_mean_size": 40.9}, "r²SCAN-D4 against ωB97M-V": {"on_each_member's_sign": {"agree": 8, "disagree": 0}, "on_each_pair's_order": {"agree": 14, "disagree": 1, "too_close_to_tell": 13}, "mean_difference": -1.81, "mean_absolute_difference_as_percent_of_the_mean_size": 11.2, "mean_absolute_difference_in_changes_between_members_as_percent_of_their_mean_size": 39.0}, "LC-ωPBE-D3(BJ) against ωB97M-V": {"on_each_member's_sign": {"agree": 8, "disagree": 0}, "on_each_pair's_order": {"agree": 23, "disagree": 0, "too_close_to_tell": 5}, "mean_difference": 6.25, "mean_absolute_difference_as_percent_of_the_mean_size": 19.3, "mean_absolute_difference_in_changes_between_members_as_percent_of_their_mean_size": 13.5}, "ωB97M-V in C-PCM against ωB97M-V": {"on_each_member's_sign": {"agree": 8, "disagree": 0}, "on_each_pair's_order": {"agree": 22, "disagree": 0, "too_close_to_tell": 6}, "mean_difference": 3.2, "mean_absolute_difference_as_percent_of_the_mean_size": 9.9, "mean_absolute_difference_in_changes_between_members_as_percent_of_their_mean_size": 14.2}, "CCSD(T) against ωB97M-V": {"on_each_member's_sign": {"agree": 2, "disagree": 0}, "on_each_pair's_order": {"agree": 0, "disagree": 0, "too_close_to_tell": 1}, "mean_difference": 7.1, "mean_absolute_difference_as_percent_of_the_mean_size": 28.6, "mean_absolute_difference_in_changes_between_members_as_percent_of_their_mean_size": null}}}, {"quantity": "the path's highest free energy above the separate reactants at 25 °C, in kJ/mol", "methods_and_checks": ["Each cluster is a free molecule, whose name gives the bond that breaks after a dash, or as atoms 1 and 2 of its SMILES, and one step's rate isn't a film's etch rate. The functionals' values are def2-TZVPD single points by PySCF 2.15.1, in SMD water unless another continuum is named, on B3LYP-D4's structures, which a learned potential proposed, and with B3LYP-D4's vibrations. Any CCSD(T) is Psi4 1.11's DLPNO, with MP2's correction to the basis limit and ωB97M-V's solvation. The separate reactants are the cluster alone, and the etchant with its waters, each at 1 mol/L but for water, which is pure. Every method's barrier is along the path whose top is the lowest found by ωB97M-V, though it may start from a minimum beside that path, and every method's highest free energy is on that same path, which needn't be the lowest by the other methods. These calculations missed their check against measurements. ωB97M-V's barriers are 13 kJ/mol (17%) off on average for molecules in water, and order 49 of 53 clearly different pairs rightly, but its differences are about as far off as the measured ones are large. Against films' etch rates it's 27 kJ/mol (30%) off for Si, Ge and their compounds, and 44 (54%) too low for metals' oxides. It orders only 24 of 35 clear pairs of films rightly, and wrongly makes nitride faster than silica in dilute HF, and Ge slower than Si in H₂O₂."], "members": [{"member": "SiF₃–OSiH₃", "ωB97M-V": 26.1, "PBE0-D3(BJ)": 32.0, "r²SCAN-D4": 20.4, "LC-ωPBE-D3(BJ)": 34.6, "CCSD(T)": 36.5, "ωB97M-V in C-PCM": 29.4}, {"member": "SiF₃–OSi(CH₃)₃", "ωB97M-V": 39.9, "PBE0-D3(BJ)": 40.6, "r²SCAN-D4": 34.2, "LC-ωPBE-D3(BJ)": 44.5, "ωB97M-V in C-PCM": 46.1}, {"member": "SiF₃–OSi(NH₂)₃", "ωB97M-V": 39.7, "PBE0-D3(BJ)": 35.0, "r²SCAN-D4": 26.7, "LC-ωPBE-D3(BJ)": 38.4}, {"member": "SiF₃–OSi(OH)₃", "ωB97M-V": 16.5, "PBE0-D3(BJ)": 17.1, "r²SCAN-D4": 6.7, "LC-ωPBE-D3(BJ)": 25.2, "CCSD(T)": 26.6, "ωB97M-V in C-PCM": 10.7}, {"member": "SiF₃–OSi(OSiH₃)₃", "ωB97M-V": 33.9, "PBE0-D3(BJ)": 39.5, "r²SCAN-D4": 27.2, "LC-ωPBE-D3(BJ)": 40.4, "ωB97M-V in C-PCM": 36.3}, {"member": "SiF₃–OSi(OH)₂F", "ωB97M-V": 13.4, "PBE0-D3(BJ)": 12.7, "r²SCAN-D4": 2.0, "LC-ωPBE-D3(BJ)": 22.0, "ωB97M-V in C-PCM": 9.0}, {"member": "SiF₃–OSi(OH)F₂", "ωB97M-V": 22.1, "PBE0-D3(BJ)": 17.7, "r²SCAN-D4": 6.3, "LC-ωPBE-D3(BJ)": 27.2, "ωB97M-V in C-PCM": 16.6}, {"member": "SiF₃–OSiF₃", "ωB97M-V": 30.9, "PBE0-D3(BJ)": 36.7, "r²SCAN-D4": 23.9, "LC-ωPBE-D3(BJ)": 39.4, "ωB97M-V in C-PCM": 34.4}]}]}